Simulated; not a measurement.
{"property": "nucleation of a metal on a surface: a small cluster, flat against heaped", "metal": "Au", "atoms": 2, "substrate": "Ru(0001), with a quarter layer of O in hcp hollows (2×2)", "series": ["Au clusters on Ru(0001), with a quarter layer of O in hcp hollows (2×2), by the number of atoms", "Clusters of 2 atoms on Ru(0001), with a quarter layer of O in hcp hollows (2×2), by the metal", "Clusters of 2 Au atoms, by the substrate"], "slab": "The slab was cut from the bulk crystal, with 4 atomic layers. The lowest 2 are held at the bulk's places. Its cell has 68 atoms.", "method": "Plane-wave PAW DFT, with a dipole correction, a 3×3 k-mesh and 0.15 eV of Gaussian smearing, from which the energies are extrapolated to none. r²SCAN+rVV10 (cutoff 570 eV) chose the structures. RPBE (510 eV) and PBEsol (510 eV) relaxed those again wherever they give a value, with no wider search. All are on r²SCAN+rVV10's lattice. In the DFT code each final energy had a search for lower electronic states with collinear spins, which doesn't try every magnetic order. There is no spin–orbit, zero-point or thermal term, and no vibrations were calculated. The free atom is in each method's lowest state, which needn't be the real atom's.", "search": "The learned potentials PET-MAD-S v1.6.0 and PET-OMat-S v1.0.0 (with D3) and a third one relaxed 350 random, grown and altered starts, and any that split or came within 4.3 Å of its periodic image was dropped. r²SCAN+rVV10 at 450 eV on a 2×2 k-mesh shifted off Γ began to relax 11 of their low structures, and went on with 6, of which 3 had the full settings. A potential also chose some of the relaxations' steps, but every structure here ends on DFT's own forces (at most 0.06 eV/Å, or 0.08 in the other relaxed methods).", "definitions": "A cluster is heaped if an atom sits on top of others, or stands over 1.2 Å above one and clearly further from the slab, so an upright one counts. Any other is called flat, and can be tilted, puckered or even three-dimensional. Either may be a saddle. One under which a bond of the slab has parted counts apart, as reacted. Reactions, alloying and defects weren't searched for. But for their difference, the energies are of the lower of flat and heaped, and a positive binding is a gain.", "known_errors": "This method missed our own marks against measurements. In r²SCAN+rVV10, dimers' binding on metals had a median error of 47% (0.09 eV; always guessing the measured median gives 34%), too strong in 6 of 14, with the right sign in 10 of 11 changes over 0.1 eV. Lone atoms' binding, nearly all on metals, had a median error of 26% (0.53 eV; always guessing the measured median gives 15%), too strong in 21 of 26, with the right sign in 48 of 62 changes over 0.1 eV. Whether the flat cluster of six is the lower gave the observed wetting in 50 of 59 pairs, and wrongly said 'wets' in 9 and 'does not wet' in 0, while guessing that metals alone are wetted gets 50. No nitride, silica or passivated face was among these. A search of twice the effort from another seed, on 25 random pairs of this sort, ended over 0.1 eV lower for 8 of 129 structures and as much higher for 1 (by at most 1.2 eV, or 11% of that one's binding against free atoms). It found 6 forms that the first hadn't, and missed 3. With a denser mesh (and a metal one layer thicker) or a wider sheet, the binding per atom of 12 clusters of four against free atoms moved by at most 0.09 eV (2%). Heaped less flat moved by at most 0.11 eV (10% of its mean size), but for one case whose new search missed the lowest heap, by 2.0 eV.", "doubts": ["Some of these results are doubtful; see the notes after them."], "energies_eV": {"heaped less flat, for the whole cluster (positive if flat is lower)": {"r²SCAN+rVV10": 1.27, "RPBE": 0.48, "PBEsol": 1.19}, "binding per atom, against lone adatoms": {"r²SCAN+rVV10": 0.07, "RPBE": -0.02, "PBEsol": 0.09}, "binding of the last atom, against a lone adatom": {"r²SCAN+rVV10": 0.15, "RPBE": -0.03, "PBEsol": 0.17}, "energy per atom over the bulk metal": {"r²SCAN+rVV10": 0.53, "RPBE": 0.33, "PBEsol": 0.51}, "binding per atom, against free atoms": {"r²SCAN+rVV10": 3.29, "RPBE": 2.12, "PBEsol": 3.22}}, "agreement_on_the_sign": {"heaped less flat, for the whole cluster (positive if flat is lower)": "all 3 methods agree", "binding per atom, against lone adatoms": "too close to tell, as a value is within 0.04 eV of zero"}, "structures_in_r²SCAN+rVV10": {"surface_cell_ang": [[10.79, 0.0], [-5.39, 9.34]], "flat": {"shape": "a line", "raised_atoms": 0, "distances_between_neighbours_ang": [2.71], "each_atom's_nearest_in_the_slab_ang": ["Ru 2.70, Ru 2.70, Ru 2.79, O 2.98, O 3.03", "Ru 2.70, Ru 2.71, Ru 2.77, O 2.98, O 3.03"], "heights_over_the_clean_slab's_highest_atom_but_H_ang": [1.11, 1.11], "largest_move_of_a_slab_atom_but_H_ang": 0.12, "bader_charge_e": -0.27, "atoms'_Hirshfeld_moments_muB": [0.0, 0.0], "moment_of_the_cell_muB": 0.0, "work_function_eV": 4.88, "binding_within_the_cluster_lifted_off_and_frozen_eV": 2.21, "binding_of_that_frozen_cluster_to_the_slab_eV": 4.36, "distance_to_its_periodic_image_ang": 8.1, "atoms_from_its_middle_ang": ["Au -0.68 1.17 0.00", "Au 0.68 -1.17 0.00"], "nearest_slab_atoms_ang": ["Ru -0.74 2.70 -2.22", "Ru -2.04 0.46 -2.22", "Ru 1.98 -2.01 -2.22", "Ru -0.61 -2.02 -2.22", "Ru 0.67 0.37 -2.30", "O 3.45 -1.17 -1.11", "O 0.72 3.56 -1.11", "O -2.13 -1.24 -1.14"]}, "heaped": {"shape": "a line", "raised_atoms": 1, "distances_between_neighbours_ang": [2.49], "each_atom's_nearest_in_the_slab_ang": ["O 4.78", "Ru 2.68, Ru 2.68, Ru 2.68"], "heights_over_the_clean_slab's_highest_atom_but_H_ang": [3.6, 1.11], "largest_move_of_a_slab_atom_but_H_ang": 0.04, "bader_charge_e": -0.3, "atoms'_Hirshfeld_moments_muB": [0.0, 0.0], "moment_of_the_cell_muB": 2.5, "work_function_eV": 5.6, "binding_within_the_cluster_lifted_off_and_frozen_eV": 2.47, "binding_of_that_frozen_cluster_to_the_slab_eV": 2.84, "distance_to_its_periodic_image_ang": 10.8, "atoms_from_its_middle_ang": ["Au 0.00 -0.01 1.25", "Au 0.00 0.01 -1.25"], "nearest_slab_atoms_ang": ["Ru 0.00 -1.46 -3.49", "Ru 1.28 0.75 -3.48", "Ru -1.28 0.75 -3.48", "O 0.00 -3.14 -2.37", "O 2.73 1.59 -2.37", "O -2.73 1.59 -2.37"]}}, "lone_adatom": {"binding_against_the_free_atom_eV": {"r²SCAN+rVV10": 3.22, "RPBE": 2.14, "PBEsol": 3.14}, "in_r²SCAN+rVV10": {"each_atom's_nearest_in_the_slab_ang": ["Ru 2.68, Ru 2.68, Ru 2.68"], "heights_over_the_clean_slab's_highest_atom_but_H_ang": [1.09], "largest_move_of_a_slab_atom_but_H_ang": 0.06, "bader_charge_e": -0.16, "atoms'_Hirshfeld_moments_muB": [0.0], "moment_of_the_cell_muB": 0.0, "work_function_eV": 4.91}}, "free_atom's_unpaired_electrons": {"r²SCAN+rVV10": 1.0, "RPBE": 1.0, "PBEsol": 1.0}, "bulk_metal_cohesive_energy_eV": {"r²SCAN+rVV10": 3.82, "RPBE": 2.46, "PBEsol": 3.73}, "clean_slab_in_r²SCAN+rVV10": {"work_function_eV": 5.3}, "notes_on_the_results": {"doubts": ["The clean slab is magnetic in r²SCAN+rVV10, which may be an artefact, and the energies there include whatever of that magnetism the metal quenches."]}, "run_times": ["relaxations with a learned potential, and not DFT, 6 runs (69 to 70 atoms): 1 to 14 s each on one shared H100.", "search for a cluster's structures on the learned potential PET-MAD-S v1.6.0, 2 runs (69 to 70 atoms): 150 to 467 s each on 8 vCPUs (AMD EPYC).", "search for a cluster's structures on the learned potential PET-OMat-S v1.0.0, 2 runs (69 to 70 atoms): 75 to 262 s each on 8 vCPUs (AMD EPYC).", "r²SCAN+rVV10 points of a first look at a cluster, in the DFT code, 8 runs (69 to 70 atoms): 55 to 382 s each on 8 vCPUs (AMD EPYC, AMD EPYC 9755).", "r²SCAN+rVV10 points of a first look at a cluster (first steps chosen on PET-MAD-S v1.6.0, corrected to them), in the DFT code, 8 runs (69 to 70 atoms): 58 to 380 s each on 8 vCPUs (AMD EPYC, Intel Xeon).", "r²SCAN+rVV10 points of a first look at a cluster (first steps chosen on PET-OMat-S v1.0.0, corrected to them), in the DFT code, 5 runs (69 to 70 atoms): 87 to 365 s each on 8 vCPUs (AMD EPYC, AMD EPYC 9755, Intel Xeon).", "r²SCAN+rVV10 points that relax a cluster (first steps chosen on PET-OMat-S v1.0.0, corrected to them), in the DFT code (70 atoms): 316 s on 8 vCPUs (AMD EPYC).", "r²SCAN+rVV10 points that relax a cluster, with the search for lower states (first steps chosen on PET-OMat-S v1.0.0, corrected to them), in the DFT code, 3 runs (69 to 70 atoms): 1,002 to 5,172 s each on 16 vCPUs (AMD EPYC, AMD EPYC 9755, Intel Xeon).", "r²SCAN+rVV10 points that relax a cluster, with the search for lower states, in the DFT code, 2 runs (70 atoms): 1,571 to 1,694 s each on 16 vCPUs (AMD EPYC).", "RPBE points that relax a cluster, with the search for lower states (first steps chosen on PET-OMat-S v1.0.0, corrected to them), in the DFT code (70 atoms): 1,039 s on 16 vCPUs (Intel Xeon).", "PBEsol points that relax a cluster, with the search for lower states (first steps chosen on PET-OMat-S v1.0.0, corrected to them), in the DFT code (70 atoms): 959 s on 16 vCPUs (Intel Xeon).", "r²SCAN+rVV10 single points of a cluster lifted off its slab, with the search for lower states, in the DFT code, 2 runs (2 atoms): 62 to 129 s each on 8 vCPUs (AMD EPYC 9755, Intel Xeon).", "RPBE points that relax a cluster, with the search for lower states, in the DFT code (70 atoms): 409 s on 16 vCPUs (AMD EPYC).", "PBEsol points that relax a cluster, with the search for lower states, in the DFT code (70 atoms): 352 s on 16 vCPUs (AMD EPYC).", "r²SCAN+rVV10 relaxation of a clean slab (68 atoms): 922 s on 16 vCPUs (AMD EPYC).", "test of whether clusters break a slab's bonds, on the learned potential PET-MAD-S v1.6.0 (72 atoms): 121 s on 4 vCPUs (AMD EPYC).", "test of whether clusters break a slab's bonds, on the learned potential PET-OMat-S v1.0.0 (72 atoms): 93 s on 4 vCPUs (AMD EPYC).", "drawing of a cluster's random starts, 14 runs (69 to 74 atoms): 1 to 3 s each on 4 vCPUs (AMD EPYC).", "r²SCAN+rVV10 points that relax a cluster, with the search for lower states (first steps chosen on PET-MAD-S v1.6.0, corrected to them), in the DFT code, 2 runs (69 atoms): 922 to 3,379 s each on 16 vCPUs (AMD EPYC, Intel Xeon).", "RPBE relaxation of a clean slab, 2 runs (68 atoms): 31 to 399 s each on 16 vCPUs (AMD EPYC).", "RPBE points that relax a cluster, with the search for lower states (first steps chosen on PET-MAD-S v1.6.0, corrected to them), in the DFT code, 2 runs (69 atoms): 260 to 347 s each on 16 vCPUs (AMD EPYC).", "PBEsol relaxation of a clean slab, 2 runs (68 atoms): 29 to 449 s each on 16 vCPUs (AMD EPYC).", "PBEsol points that relax a cluster, with the search for lower states (first steps chosen on PET-MAD-S v1.6.0, corrected to them), in the DFT code, 2 runs (69 atoms): 390 to 937 s each on 16 vCPUs (Intel Xeon).", "r²SCAN+rVV10 single point of a clean slab, with the search for lower states, in the DFT code (68 atoms): 1,071 s on 16 vCPUs (AMD EPYC).", "r²SCAN+rVV10 states of a free atom in the DFT code (1 atoms): 41 s on 8 vCPUs (AMD EPYC).", "r²SCAN+rVV10 relaxation of a bulk metal in the DFT code (1 atoms): 11 s on 8 vCPUs (AMD EPYC).", "RPBE single point of a clean slab, with the search for lower states, in the DFT code (68 atoms): 249 s on 16 vCPUs (AMD EPYC).", "RPBE states of a free atom in the DFT code (1 atoms): 12 s on 8 vCPUs (AMD EPYC).", "RPBE relaxation of a bulk metal in the DFT code (1 atoms): 10 s on 8 vCPUs (AMD EPYC).", "PBEsol single point of a clean slab, with the search for lower states, in the DFT code (68 atoms): 247 s on 16 vCPUs (AMD EPYC).", "PBEsol states of a free atom in the DFT code (1 atoms): 11 s on 8 vCPUs (AMD EPYC).", "PBEsol relaxation of a bulk metal in the DFT code (1 atoms): 8 s on 8 vCPUs (AMD EPYC)."]}